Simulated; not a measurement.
{"formula": "Fr2CrSe2", "space_group": "Ibam", "property": "relaxed structure and formation energy", "method": {"name": "r²SCAN+rVV10", "program": "dft", "known_error": "On compounds with a large volume per atom in our tests, it missed measured formation enthalpies by 0.06 eV per atom and volumes by 1.7% on average."}, "notes": ["DFT took every step of the relaxation. No distortion of lower symmetry was looked for, except any that an order of spins or orbitals brings, so the crystal may be unstable against one.", "The values with spin–orbit coupling rest on a further run, with no atom moved and the spins started along c. All the others leave it out.", "The hull is built from a list of measured and predicted phases of these elements, in the same method. Most of those were relaxed by a learned potential and then loosely by DFT, which in a few left the potential's cell as it was.", "Our list of phases has no other structure of this formula, so none was compared.", "Nearly all the compounds of Fr from which the hull is built are copies of like elements' compounds, so a missing competing phase is likelier than usual.", "Francium has no stable isotope, so this crystal is radioactive.", "Without a U, the gap in r²SCAN+rVV10 of a compound with moments on an open d shell can be several times too narrow.", "r²SCAN+rVV10 can choose the wrong magnetic order, or give one to a crystal that really has none."], "structure": {"cell": {"a": 7.405, "b": 14.822, "c": 6.746}, "sites": [["Fr", "8j", 0.1567, 0.3532, 0], ["Cr", "4a", 0, 0, 0.25], ["Se", "8j", 0.1484, 0.1039, 0]], "relaxed_in": "r²SCAN+rVV10", "before_relaxation": {"source": "a guess, made by putting other elements into another crystal's structure, with its cell estimated from like compounds, by learned potentials and a fit to DFT's volumes", "space_group": "Ibam", "cell": {"a": 7.675, "b": 14.652, "c": 6.85}, "sites": [["Fr", "8j", 0.1667, 0.3526, 0], ["Cr", "4a", 0, 0, 0.25], ["Se", "8j", 0.1679, 0.0962, 0]]}}, "values": {"formation_energy_eV_per_atom": -1.051, "energy_above_hull_meV_per_atom": 9, "band_gap_eV": 0.77, "gap_is_direct": false, "least_direct_gap_eV": 0.82, "density_g_per_cm3": 5.88, "volume_Å3_per_atom": 37.02, "magnetic_order": "antiferromagnetic", "kind_of_order_is_decided_in_this_method": true, "net_moment_μB_per_formula_unit": 0.0, "formation_energy_with_spin_orbit_eV_per_atom": -1.055, "band_gap_with_spin_orbit_eV": 0.76, "dimensions_of_bonding": 3, "is_polar": false, "nearest_neighbours_Å": {"Cr–Se": 2.53, "Fr–Se": 3.7}, "neighbours": {"Fr": "6 Se at 3.70 to 3.99 Å and 2 Cr at 3.75 Å", "Cr": "4 Se at 2.53 Å [CrSe₄, with angles of 97, 105 and 129°]", "Se": "2 Cr at 2.53 Å (83° apart) and 6 Fr at 3.70 to 3.99 Å"}, "shortest_distances_of_other_pairs_Å": {"Cr–Cr": 3.37}, "lowest_mixture_of_other_formulas": [{"formula": "Fr2Se", "space_group": "Pnma", "share_of_atoms": 0.51, "formation_energy_eV_per_atom": -1.234, "structure_is_by_analogy": true}, {"formula": "FrCr3Se3", "space_group": "P6_3/m", "share_of_atoms": 0.35, "formation_energy_eV_per_atom": -0.846, "structure_is_by_analogy": true}, {"formula": "FrCr5Se8", "space_group": "C2/m", "share_of_atoms": 0.14, "formation_energy_eV_per_atom": -0.961, "structure_is_by_analogy": true}], "energy_above_that_mixture_meV_per_atom": 9}, "notes_on_the_results": {"notes": ["Through its 4 Se, Cr shares edges with 2 Cr. That count leaves out Fr.", "The formation energy is relative to bcc Fr (a calculated form, as the solid has never been made), antiferromagnetic bcc Cr and trigonal Se.", "The relaxed crystal is itself among the listed phases, one built by analogy with a form of Cs₂MnSe₂.", "The band gap is indirect, from a point near k = (0, 0, 0.55) to a point near k = (0.33, 1, 0). The least direct gap lies at a point near k = (0.56, 0, 0). Here k is in the reciprocal axes of the conventional cell."]}, "run_times": {"relaxation_and_ground_state": ["r²SCAN+rVV10 single point (10 atoms, 32 k-points, spin-polarised): 2.4 min on 4 vCPUs (Intel Xeon).", "r²SCAN+rVV10 single point, 7 runs (spin-polarised, light settings): from 26 s (10 atoms, 128 k-points) to 1.9 min (20 atoms, 64 k-points) on 16 vCPUs (Intel Xeon), summing to 7.5 min.", "r²SCAN+rVV10 single point, 2 runs (20 atoms, 64 k-points, spin-polarised, light settings): 5.7 to 8.5 min each on 32 vCPUs (Intel Xeon).", "r²SCAN+rVV10 relaxation, 4 runs (10 atoms, spin-polarised): from 78 s (256 k-points, 2 steps) to 3.8 min (48 k-points, 7 steps) on 16 vCPUs, summing to 10 min.", "r²SCAN+rVV10 single point, with its SCF unconverged, 2 runs (20 atoms, 64 k-points, spin-polarised, light settings): 9.6 to 11 min each on 16 vCPUs (Intel Xeon).", "r²SCAN+rVV10 single point with band energies, 2 runs (10 atoms, 120 k-points, spin-polarised): 96 s (bands at 33 k-points) and 2.2 min (bands at 81 k-points) on 16 vCPUs (Intel Xeon).", "r²SCAN+rVV10 single point with band energies (10 atoms, 32 k-points, bands at 12 k-points, spin-polarised): 3.6 min on 4 vCPUs (Intel Xeon).", "r²SCAN+rVV10+SOC single point with band energies (10 atoms, 32 k-points, bands at 12 k-points): 3.5 min on 16 vCPUs (Intel Xeon).", "Together these used 20 vCPU-hours."]}}